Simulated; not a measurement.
{"formula": "Mo2N3", "space_group": "Cm", "property": "plasma frequency and Fermi velocity", "method": {"name": "r²SCAN", "program": "The DFT code and BoltzTraP2 26.3.1", "known_error": "In our tests on 28 metals, its plasma frequencies missed the measured ones by 13% in the median and were mostly too high, most of all in the magnets Fe and FeSn, at 1.7 and 2.6 times the measured."}, "notes": ["BoltzTraP2 interpolated the bands from 4227 irreducible k-points. The sums over the Fermi surface are at 300 K, without spin–orbit coupling. The plasma frequency is Drude's, unscreened. All electrons are taken to have one mean free path λ, which isn't calculated. Correlations that make electrons heavier are left out."], "caution": "Some of these results are doubtful; see the notes after them.", "values": {"plasma_frequency_eV": 0.83, "rms_fermi_velocity_1e5_m_per_s": 2.8, "resistivity_times_mean_free_path_1e-16_ohm_m2": 221, "lowest_plasma_frequency_eV": 0.72, "highest_plasma_frequency_eV": 0.94, "resistivity_times_mean_free_path_along_best_axis_1e-16_ohm_m2": 171, "resistivity_times_mean_free_path_along_worst_axis_1e-16_ohm_m2": 283}, "structure": {"cell": {"a": 4.99, "b": 8.587, "c": 5.315, "beta": 108.44}, "sites": [["Mo", "2a", 0, 0, 0], ["Mo", "2a", 0.1849, 0, 0.5384], ["Mo", "4b", 0.0131, 0.3317, 0.0215], ["N", "2a", 0.5833, 0, 0.7653], ["N", "2a", 0.7721, 0, 0.2652], ["N", "4b", 0.0977, 0.1664, 0.7628], ["N", "4b", 0.2533, 0.1587, 0.263]], "relaxed_in": "r²SCAN", "starting_structure": "a guess, made by putting other elements into another crystal's structure, and relaxing or resizing it with learned potentials"}, "ground_state": {"method": "r²SCAN", "program": "dft", "energy_above_hull_meV_per_atom": 24, "magnetic_order": "none"}, "notes_on_the_results": {"notes": ["The plasma frequency is 0.94 eV along b, 0.80 at 5° from the normal to the bc plane and 0.72 at 5° from c, with a root mean square of 0.83.", "The resistivity times λ is 171 × 10⁻¹⁶ Ω m² along b, 238 at 29° from the normal to the bc plane and 283 at 29° from c, with a harmonic mean of 221.", "In this method it has few carriers, whose number rests on a slight overlap of the bands, so these figures are only rough.", "The remaining notes are on the crystal's structure and ground state.", "The ground state's bands, in r²SCAN, touch or overlap only slightly, and that functional can close a real gap."]}, "run_times": {"this_property": ["r²SCAN single point with band energies, 8 runs (10 atoms, 448 k-points): from 10 s (bands at 320 k-points) to 41 s (bands at 2,113 k-points) on 16 vCPUs (AMD EPYC), summing to 2.5 min.", "BoltzTraP2, band interpolation and Boltzmann transport, 3 runs (10 atoms, 3 bands): from 2 s (198 irreducible k-points) to 8 s (1,411 irreducible k-points) on 4 vCPUs (Intel Xeon), summing to 13 s.", "BoltzTraP2, band interpolation and Boltzmann transport (10 atoms, 3 bands, 4,227 irreducible k-points): 48 s on 32 vCPUs (AMD EPYC).", "Together these used 66 vCPU-minutes."]}}